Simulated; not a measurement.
{"series": "The (321) twin boundary in C11b crystals", "what_changes": "the crystal", "about": "These values are gathered from the members' own records, and the series may have further members that aren't given here. A pair of members is compared in the methods that have both. The methods disagree on it if two put it in opposite orders, each by more than any stated margin, and it's otherwise too close to tell if one is within that margin. Signs are counted likewise. A percentage is null where the mean size is within the margin. Agreement between methods doesn't show that they're right.", "quantities": [{"quantity": "the boundary's energy, in J/m²", "methods_and_checks": ["DFT at 0 K in the DFT code, on the lowest form that a search with potentials found, but for any that was set aside. r²SCAN relaxed it, and PBEsol and RPBE are single points, scaled to their own bulk volumes. The boundary has the crystal's own composition. The parted faces keep the boundary's repeat, with no larger reconstruction, and may keep part of the boundary. A larger repeat or a further search may find a weaker cut. Our energies of conducting compounds' boundaries have no lab check, as we found no usable measurement."], "members": [{"member": "MoSi2", "r²SCAN": 1.586, "PBEsol": 1.575, "RPBE": 1.41}, {"member": "WSi2", "r²SCAN": 1.558, "PBEsol": 1.541, "RPBE": 1.372}], "agreement": {"margin": 0.02, "all methods": {"on_each_member's_sign": {"agree": 2, "disagree": 0}, "on_each_pair's_order": {"agree": 1, "disagree": 0}}, "PBEsol against r²SCAN": {"on_each_member's_sign": {"agree": 2, "disagree": 0}, "on_each_pair's_order": {"agree": 1, "disagree": 0}, "mean_difference": -0.014, "mean_absolute_difference_as_percent_of_the_mean_size": 0.9, "mean_absolute_difference_in_changes_between_members_as_percent_of_their_mean_size": 21.4}, "RPBE against r²SCAN": {"on_each_member's_sign": {"agree": 2, "disagree": 0}, "on_each_pair's_order": {"agree": 1, "disagree": 0}, "mean_difference": -0.181, "mean_absolute_difference_as_percent_of_the_mean_size": 11.5, "mean_absolute_difference_in_changes_between_members_as_percent_of_their_mean_size": 35.7}}}, {"quantity": "the work of separation, in J/m²", "methods_and_checks": ["DFT at 0 K in the DFT code, on the lowest form that a search with potentials found, but for any that was set aside. r²SCAN relaxed it, and PBEsol and RPBE are single points, scaled to their own bulk volumes. The boundary has the crystal's own composition. The parted faces keep the boundary's repeat, with no larger reconstruction, and may keep part of the boundary. A larger repeat or a further search may find a weaker cut. Our energies of conducting compounds' boundaries have no lab check, as we found no usable measurement."], "members": [{"member": "MoSi2", "r²SCAN": 3.18, "PBEsol": 3.56, "RPBE": 2.77}, {"member": "WSi2", "r²SCAN": 3.43, "PBEsol": 3.77, "RPBE": 2.97}], "agreement": {"margin": 0.04, "all methods": {"on_each_member's_sign": {"agree": 2, "disagree": 0}, "on_each_pair's_order": {"agree": 1, "disagree": 0}}, "PBEsol against r²SCAN": {"on_each_member's_sign": {"agree": 2, "disagree": 0}, "on_each_pair's_order": {"agree": 1, "disagree": 0}, "mean_difference": 0.36, "mean_absolute_difference_as_percent_of_the_mean_size": 10.9, "mean_absolute_difference_in_changes_between_members_as_percent_of_their_mean_size": 16.0}, "RPBE against r²SCAN": {"on_each_member's_sign": {"agree": 2, "disagree": 0}, "on_each_pair's_order": {"agree": 1, "disagree": 0}, "mean_difference": -0.435, "mean_absolute_difference_as_percent_of_the_mean_size": 13.2, "mean_absolute_difference_in_changes_between_members_as_percent_of_their_mean_size": 20.0}}}, {"quantity": "the excess volume, in Å³/Å²", "methods_and_checks": ["DFT at 0 K in the DFT code, on the lowest form that a search with potentials found, but for any that was set aside. r²SCAN relaxed it, and PBEsol and RPBE are single points, scaled to their own bulk volumes. The boundary has the crystal's own composition. The parted faces keep the boundary's repeat, with no larger reconstruction, and may keep part of the boundary. A larger repeat or a further search may find a weaker cut. Our energies of conducting compounds' boundaries have no lab check, as we found no usable measurement."], "members": [{"member": "MoSi2", "r²SCAN": 0.24}, {"member": "WSi2", "r²SCAN": 0.26}]}]}